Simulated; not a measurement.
{"formula": "Cm5Tc2O12", "space_group": "C2/m", "property": "Bader charges", "method": {"name": "r²SCAN, with Bader's analysis of the density", "program": "our DFT code", "known_error": "In our tests on over 100 crystals, our DFT code's and VASP's mean charges of an element differed by 0.01 e in the median, and by about 0.3 e at most, in perchlorates, where our DFT code's match a calculation with all the electrons."}, "notes": ["Sites are numbered by element in the order of the structure's list, and are given only where an element's atoms differ by 0.05 e or more.", "A Bader charge is not an oxidation state: in a salt it's usually smaller, and in an alloy it also counts how the atoms share the space.", "Our own script averages the atoms' charges, and gives any maximum of the density on a bond between two like atoms of a non-metal or metalloid to those atoms.", "The values leave out spin–orbit coupling.", "The remaining notes are on the crystal's structure and ground state.", "Nearly all the compounds of Cm from which the hull is built are copies of like elements' compounds, so a missing competing phase is likelier than usual.", "The ground state's band edges weren't searched for again with spin–orbit coupling, so its gap with that may be too wide. The ground state's two gaps alone don't show whether spin–orbit coupling has inverted the bands.", "With spin–orbit coupling a gap in r²SCAN is usually too narrow, unless the bands are inverted, so it needn't be nearer the real one than the gap without.", "r²SCAN can choose the wrong magnetic order, or give one to a crystal that really has none."], "caution": "The crystal's structure or ground state is in some doubt; see the notes after the results.", "structure": {"cell": {"a": 12.713, "b": 5.771, "c": 7.663, "beta": 107.74}, "sites": [["Cm", "2a", 0, 0, 0], ["Cm", "4i", 0.3066, 0, 0.1444], ["Cm", "4i", 0.3119, 0, 0.6685], ["Tc", "4h", 0, 0.222, 0.5], ["O", "4i", 0.0004, 0, 0.6961], ["O", "4i", 0.4992, 0, 0.3303], ["O", "8j", 0.155, 0.2518, 0.0765], ["O", "8j", 0.1606, 0.2495, 0.58]], "relaxed_in": "r²SCAN", "starting_structure": "a guess, made by putting other elements into another crystal's structure, with its cell estimated from like compounds, by learned potentials and a fit to DFT's volumes"}, "values": {"mean_charges_e": {"Cm": 2.13, "Tc": 2.11, "O": -1.24}, "charges_of_unlike_sites_e": {"Cm1": 2.17, "Cm2": 2.11, "Cm3": 2.14, "O1": -1.1, "O2": -1.2, "O3": -1.36, "O4": -1.21}, "mean_basin_volumes_Å3": {"Cm": 17.3, "Tc": 10.0, "O": 13.4}}, "ground_state": {"method": "r²SCAN", "program": "our DFT code", "energy_above_hull_meV_per_atom": 0, "magnetic_order": "antiferromagnetic"}, "notes_on_the_results": {"notes": ["The remaining notes are on the crystal's structure and ground state.", "Without a U, the gap in r²SCAN of a compound with moments on an open d shell can be several times too narrow."]}, "run_times": {"this_property": ["Our DFT code, r²SCAN single point with Bader charges (38 atoms, 90 k-points, spin-polarised): 2.3 min on 16 vCPUs (Intel Xeon)."]}}